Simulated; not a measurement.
{"property": "how strain changes a point defect's energies", "host": "cuprite Cu2O", "formula": "Cu2O", "defect": "N on a site of O paired with Zn on a site of Cu", "symbol": "N_O–Zn_Cu", "method": "Plane-wave PAW DFT, in a supercell of 120 sites with one k-point away from Γ, Gaussian smearing of 0.01 eV and no symmetry, at 0 K and without vibrations, dispersion or spin–orbit coupling. Each charge starts from its own lowest site, structure and spin, which a search of many sites, rebonded shapes and random moves had found in r²SCAN and HSE06, without strain and with an older build. HSE06 relaxed the atoms to 0.005 eV/Å without strain, and to 0.01 at each strain of the series. DD-r²SCAN and r²SCAN each moved the atoms again, without strain. Each method has its own lattice and elastic constants, and its cutoff's middle is 510 eV in HSE06, 570 eV in DD-r²SCAN and 570 eV in r²SCAN. DD-r²SCAN is a dielectric-dependent global hybrid on r²SCAN, whose 12.1% of exact exchange is the inverse of r²SCAN's optical permittivity. Each relaxed cell was searched for lower electronic states. A strained one starts from the unstrained structure and magnetic order, so another form may come lower under strain. Dipoles come from the stress less the perfect supercell's, averaged over the defect's own symmetry.", "known_error": "Against measurements, and as a share of their mean size, HSE06 missed the volumes of 12 dopants in Si, Ge, GaAs and diamond by 20% on average, the pressure shifts of 16 levels in Si, Ge, GaAs and InP by 19%, and the traceless dipoles of 6 defects in Si and diamond by 26%, with every clear sign right. Most of those levels' shifts are largely the band's own. No other host was checked, and so no oxide or nitride.", "definitions": "Strain and stress are positive in tension. The conventional cell's a lies along x and its b in the plane of x and y, and tensors are listed as xx, yy, zz, yz, xz and xy. The elastic dipole is minus the formation energy's slope in the strain, with the atoms' chemical potentials fixed. The relaxation volume is that energy's slope in the pressure, where 1 Å³ is 6.24 meV/GPa. It's the crystal's change of volume at a fixed number of sites. An atom's listed neighbours are only its nearest, and may leave out bonds that are over about a tenth longer. Under biaxial strain the crystal is a film on the named plane with a free face, and under uniaxial stress a bar along the named direction with free sides, both by linear elasticity. Slopes are for the printed orientation under each equivalent plane or direction. The series takes at each sign the one that lowers the energy most, as if the defect could turn. The values hold only for the printed form and its copies under the host's symmetry. Any form on an unlike site or along an unlike bond wasn't strained, though it can lie close in energy and have slopes of the other sign.", "notes": [], "host_crystal": {"space_group": "Pn-3m", "a_b_c_Å": {"HSE06": [4.282, 4.282, 4.282], "DD-r²SCAN": [4.249, 4.249, 4.249], "r²SCAN": [4.247, 4.247, 4.247]}, "volume_per_atom_Å3": {"HSE06": 13.08, "DD-r²SCAN": 12.78, "r²SCAN": 12.77}, "bulk_modulus_GPa": {"HSE06": 114, "DD-r²SCAN": 126, "r²SCAN": 128}, "elastic_constants_in_HSE06_GPa": {"C11": 127, "C12": 108, "C44": 13}, "band_gap_eV": {"HSE06": 1.97, "DD-r²SCAN": 1.83, "r²SCAN": 0.79}, "gap_under_pressure_meV_per_GPa": {"HSE06": 23.9, "DD-r²SCAN": 20.7, "r²SCAN": 18.2}}, "states": [{"charge": 0, "net_spin_μB": 0, "structure_in_HSE06": {"point_group_within_0.1_Å": "3m", "in_words": "One Zn has 1 N at 1.83 Å and 1 O at 1.86 Å, and lies on a site of Cu, which in the perfect crystal has 2 neighbours at a mean 1.85 Å. One N has 1 Zn at 1.83 Å and 3 Cu at 1.83 Å, and lies on a site of O, which in the perfect crystal has 4 neighbours at a mean 1.85 Å.", "nearest_atoms_Å": ["Zn -0.53 -0.53 0.53", "N 0.53 0.53 -0.53", "Cu 1.58 1.58 0.54", "Cu 1.58 -0.55 -1.58", "Cu -0.55 1.58 -1.58", "O -1.60 -1.60 1.60"]}, "Bader_charges_and_volumes_in_HSE06": "Zn +1.00 e and 13.0 Å³; N -1.30 e and 12.0 Å³; the perfect host's Cu +0.58 e and 14.2 Å³; the perfect host's O -1.16 e and 10.9 Å³", "elastic_dipole_eV": {"HSE06": [0.7, 0.7, 0.7, -0.2, -0.2, 0.2], "DD-r²SCAN": [0.9, 0.9, 0.9, -0.2, -0.2, 0.2], "r²SCAN": [1.0, 1.0, 1.0, -0.2, -0.2, 0.2]}, "relaxation_volume_Å3": {"HSE06": 1.0, "DD-r²SCAN": 1.2, "r²SCAN": 1.3}, "slopes_of_the_formation_energy": {"meV_per_%_of_biaxial_strain": {"(0 0 1), (0 1 0), (1 0 0)": {"HSE06": -2, "DD-r²SCAN": -2, "r²SCAN": -3}}, "meV_per_%_of_strain_under_uniaxial_stress": {"[1 1 0], [1 0 -1], [0 1 -1]": {"HSE06": -3, "DD-r²SCAN": -3, "r²SCAN": -4}, "[1 0 1], [1 -1 0], [0 1 1]": {"HSE06": 2, "DD-r²SCAN": 2, "r²SCAN": 3}}}}], "agreement_of_the_methods": "Each of the defect's volumes and slopes has 3 methods. Of the 1 that aren't close to zero, they agree on every sign, and their range is a median 17% of the largest size.", "series_in_HSE06": {"hydrostatic_pressure": {"volume_change_%": [-1.5, 0.0, 1.5], "pressure_GPa": [1.77, 0.0, -1.64], "band_gap_eV": [2.007, 1.966, 1.925], "charge_0": {"change_in_formation_energy_meV": [12, 0, -11], "mean_distance_from_Zn_to_its_1_nearest_N_Å": [1.82, 1.828, 1.835], "mean_distance_from_N_to_its_1_nearest_Zn_Å": [1.82, 1.828, 1.835]}}, "biaxial_strain_on_(0 0 1)_unless_another_is_named": {"strain_%": [-2.0, -1.0, 0.0, 1.0, 2.0], "stress_GPa": [-1.04, -0.52, 0.0, 0.51, 1.02], "volume_change_per_unit_strain": 0.3, "band_gap_eV": [1.921, 1.945, 1.966, 1.904, 1.847], "charge_0": {"change_in_formation_energy_meV": [5, 2, 0, -2, -4], "mean_distance_from_Zn_to_its_1_nearest_N_Å": [1.825, 1.826, 1.828, 1.829, 1.831], "mean_distance_from_N_to_its_1_nearest_Zn_Å": [1.825, 1.826, 1.828, 1.829, 1.831]}}, "uniaxial_stress_along_[1 1 0]_unless_another_is_named": {"strain_%": [-1.0, 0.0, 1.0], "stress_GPa": [-0.35, 0.0, 0.35], "volume_change_per_unit_strain": 0.1, "band_gap_eV": [1.945, 1.966, 1.945], "charge_0": {"direction": ["[1 0 1]", null, "[1 1 0]"], "change_in_formation_energy_meV": [-1, 0, -2], "mean_distance_from_Zn_to_its_1_nearest_N_Å": [1.828, 1.828, 1.829], "mean_distance_from_N_to_its_1_nearest_Zn_Å": [1.828, 1.828, 1.829]}}}, "run_times": ["HSE06 relaxation and search for lower states of the perfect supercell, in the DFT code (120 atoms): 37 s on one H200.", "HSE06 relaxation and search for lower states, in the DFT code (120 atoms): 50 s on one H100.", "HSE06 relaxations and searches for lower states under strain of the perfect supercell, in the DFT code, 4 runs (120 atoms): 62 to 123 s each on one H200.", "HSE06 relaxations and searches for lower states under strain, in the DFT code (120 atoms): 255 s on one H100.", "DD-r²SCAN relaxation and search for lower states of the perfect supercell, in the DFT code (120 atoms): 50 s on one H100.", "DD-r²SCAN relaxation and search for lower states, in the DFT code (120 atoms): 47 s on one H100.", "r²SCAN relaxation and search for lower states of the perfect supercell, in the DFT code (120 atoms): 319 s on 8 vCPUs (AMD EPYC).", "r²SCAN relaxation and search for lower states, in the DFT code (120 atoms): 404 s on 8 vCPUs (AMD EPYC 9755)."]}